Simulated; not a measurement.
{"series": "Adsorption of the methylchlorosilanes on bare Cu₂O(111)", "what_changes": "the number of Cl", "about": "These values are gathered from the members' own records, and the series may have further members that aren't given here. A pair of members is compared in the methods that have both. The methods disagree on it if two put it in opposite orders, each by more than any stated margin, and it's otherwise too close to tell if one is within that margin. Signs are counted likewise. A percentage is null where the mean size is within the margin. Agreement between methods doesn't show that they're right.", "quantities": [{"quantity": "adsorption energy, in eV", "methods_and_checks": ["Plane-wave PAW DFT, with one adsorbate in a periodic slab's cell. A learned potential proposed the poses, r²SCAN+rVV10 relaxed the best, and the other functionals took its lowest structure, which they relaxed again on metals and left as it was elsewhere, so another form may be lower in them. Each value is for the lowest structure found in which the adsorbate stays whole, counted from the clean slab and the free adsorbate, and is negative for binding. A member that reacted in every start, or in effect in its lowest structure, is missing. Reactions weren't searched for and no barrier was calculated, so a member with no remark on a lower product may be only metastable too. Members can also differ in their cell, as each one's coverage shows, and unlike surfaces in their slab's thickness and in how fully they're ended."], "members": [{"member": "SiMe4", "note": "0.8 per nm²; C bonded to the surface's Cu at 2.19 Å; counted from another form of the clean slab, 0.11 eV below its first in r²SCAN+rVV10; its class is unchecked against measurements", "r²SCAN+rVV10": -0.81, "rev-vdW-DF2": -0.61, "RPBE-D3": -0.91, "HSE06-D3": -1.01, "ωB97M-V": -0.89}, {"member": "SiMe3Cl", "note": "0.8 per nm²; Cl bonded to the surface's Cu at 2.21 Å; counted from another form of the clean slab, 0.11 eV below its first in r²SCAN+rVV10; the search also met a lower product of a reaction, at -2.09 eV in r²SCAN+rVV10; its class is unchecked against measurements", "r²SCAN+rVV10": -1.04, "rev-vdW-DF2": -0.88, "RPBE-D3": -1.02, "HSE06-D3": -1.26, "ωB97M-V": -1.17}, {"member": "SiCl4", "note": "0.8 per nm²; Si bonded to the surface's O at 1.62 Å, with 1 Cu–O bond of the slab opened; counted from a metastable form of the clean slab; its class is unchecked against measurements; its own record has a doubt. ", "r²SCAN+rVV10": -1.05, "rev-vdW-DF2": -0.87, "RPBE-D3": -0.98, "HSE06-D3": -0.79, "ωB97M-V": -0.27}], "agreement": {"margin": 0.05, "all methods": {"on_each_member's_sign": {"agree": 3, "disagree": 0}, "on_each_pair's_order": {"agree": 1, "disagree": 1, "too_close_to_tell": 1}}, "rev-vdW-DF2 against r²SCAN+rVV10": {"on_each_member's_sign": {"agree": 3, "disagree": 0}, "on_each_pair's_order": {"agree": 2, "disagree": 0, "too_close_to_tell": 1}, "mean_difference": 0.18, "mean_absolute_difference_as_percent_of_the_mean_size": 18.6, "mean_absolute_difference_in_changes_between_members_as_percent_of_their_mean_size": 16.7}, "RPBE-D3 against r²SCAN+rVV10": {"on_each_member's_sign": {"agree": 3, "disagree": 0}, "on_each_pair's_order": {"agree": 2, "disagree": 0, "too_close_to_tell": 1}, "mean_difference": -0.00333, "mean_absolute_difference_as_percent_of_the_mean_size": 6.6, "mean_absolute_difference_in_changes_between_members_as_percent_of_their_mean_size": 70.8}, "HSE06-D3 against r²SCAN+rVV10": {"on_each_member's_sign": {"agree": 3, "disagree": 0}, "on_each_pair's_order": {"agree": 1, "disagree": 1, "too_close_to_tell": 1}, "mean_difference": -0.0533, "mean_absolute_difference_as_percent_of_the_mean_size": 23.4, "mean_absolute_difference_in_changes_between_members_as_percent_of_their_mean_size": 200.0}, "ωB97M-V against r²SCAN+rVV10": {"on_each_member's_sign": {"agree": 3, "disagree": 0}, "on_each_pair's_order": {"agree": 1, "disagree": 1, "too_close_to_tell": 1}, "mean_difference": 0.19, "mean_absolute_difference_as_percent_of_the_mean_size": 34.1, "mean_absolute_difference_in_changes_between_members_as_percent_of_their_mean_size": 379.2}}}]}